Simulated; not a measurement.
{"series": "Adsorption of the compounds MF3 on bare Cu₂O(111)", "what_changes": "the central atom M", "about": "These values are gathered from the members' own records, and the series may have further members that aren't given here. A pair of members is compared in the methods that have both. The methods disagree on it if two put it in opposite orders, each by more than any stated margin, and it's otherwise too close to tell if one is within that margin. Signs are counted likewise. A percentage is null where the mean size is within the margin. Agreement between methods doesn't show that they're right.", "quantities": [{"quantity": "adsorption energy, in eV", "methods_and_checks": ["Plane-wave PAW DFT, with one adsorbate in a periodic slab's cell. A learned potential proposed the poses, r²SCAN+rVV10 relaxed the best, and the other functionals took its lowest structure, which they relaxed again on metals and left as it was elsewhere, so another form may be lower in them. Each value is for the lowest structure found in which the adsorbate stays whole, counted from the clean slab and the free adsorbate, and is negative for binding. A member that reacted in every start, or in effect in its lowest structure, is missing. Reactions weren't searched for and no barrier was calculated, so a member with no remark on a lower product may be only metastable too. Members can also differ in their cell, as each one's coverage shows, and unlike surfaces in their slab's thickness and in how fully they're ended."], "members": [{"member": "BF3", "note": "0.8 per nm²; B bonded to the surface's O at 1.51 Å; counted from another form of the clean slab, 0.12 eV below its first in r²SCAN+rVV10; its class is unchecked against measurements", "r²SCAN+rVV10": -1.33, "rev-vdW-DF2": -1.01, "RPBE-D3": -0.92, "HSE06-D3": -1.42, "ωB97M-V": -1.59}, {"member": "NF3", "note": "0.8 per nm²; N bonded to the surface's Cu at 1.92 Å; counted from another form of the clean slab, 0.11 eV below its first in r²SCAN+rVV10; the search also met a lower product of a reaction, at -3.66 eV in r²SCAN+rVV10; its class is unchecked against measurements", "r²SCAN+rVV10": -0.63, "rev-vdW-DF2": -0.46, "RPBE-D3": -0.32, "HSE06-D3": -0.44, "ωB97M-V": -0.56}], "agreement": {"margin": 0.05, "all methods": {"on_each_member's_sign": {"agree": 2, "disagree": 0}, "on_each_pair's_order": {"agree": 1, "disagree": 0}}, "rev-vdW-DF2 against r²SCAN+rVV10": {"on_each_member's_sign": {"agree": 2, "disagree": 0}, "on_each_pair's_order": {"agree": 1, "disagree": 0}, "mean_difference": 0.245, "mean_absolute_difference_as_percent_of_the_mean_size": 25.0, "mean_absolute_difference_in_changes_between_members_as_percent_of_their_mean_size": 21.4}, "RPBE-D3 against r²SCAN+rVV10": {"on_each_member's_sign": {"agree": 2, "disagree": 0}, "on_each_pair's_order": {"agree": 1, "disagree": 0}, "mean_difference": 0.36, "mean_absolute_difference_as_percent_of_the_mean_size": 36.7, "mean_absolute_difference_in_changes_between_members_as_percent_of_their_mean_size": 14.3}, "HSE06-D3 against r²SCAN+rVV10": {"on_each_member's_sign": {"agree": 2, "disagree": 0}, "on_each_pair's_order": {"agree": 1, "disagree": 0}, "mean_difference": 0.05, "mean_absolute_difference_as_percent_of_the_mean_size": 14.3, "mean_absolute_difference_in_changes_between_members_as_percent_of_their_mean_size": 40.0}, "ωB97M-V against r²SCAN+rVV10": {"on_each_member's_sign": {"agree": 2, "disagree": 0}, "on_each_pair's_order": {"agree": 1, "disagree": 0}, "mean_difference": -0.095, "mean_absolute_difference_as_percent_of_the_mean_size": 16.8, "mean_absolute_difference_in_changes_between_members_as_percent_of_their_mean_size": 47.1}}}]}